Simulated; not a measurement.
{"formula": "Au2SnTe3", "space_group": "Imm2", "property": "plasma frequency and Fermi velocity", "method": {"name": "r²SCAN+rVV10", "program": "The DFT code and BoltzTraP2 26.3.1", "known_error": "In our tests on 28 metals, its plasma frequencies missed the measured ones by 13% in the median and were mostly too high, most of all in the magnets Fe and FeSn, at 1.7 and 2.6 times the measured."}, "notes": ["BoltzTraP2 interpolated the bands from 454 irreducible k-points. The sums over the Fermi surface are at 300 K, without spin–orbit coupling. The plasma frequency is Drude's, unscreened. All electrons are taken to have one mean free path λ, which isn't calculated. Correlations that make electrons heavier are left out."], "values": {"plasma_frequency_eV": 1.5, "rms_fermi_velocity_1e5_m_per_s": 3.85, "resistivity_times_mean_free_path_1e-16_ohm_m2": 91.5, "lowest_plasma_frequency_eV": 1.18, "highest_plasma_frequency_eV": 1.79, "resistivity_times_mean_free_path_along_best_axis_1e-16_ohm_m2": 71.0, "resistivity_times_mean_free_path_along_worst_axis_1e-16_ohm_m2": 138}, "structure": {"cell": {"a": 4.593, "b": 13.388, "c": 6.247}, "sites": [["Au", "4d", 0, 0.3335, 0], ["Sn", "2a", 0, 0, 0.0354], ["Te", "2b", 0, 0.5, 0.257], ["Te", "4d", 0, 0.1751, 0.2783]], "relaxed_in": "r²SCAN+rVV10", "starting_structure": "a guess, made by putting other elements into a structure that a learned potential had relaxed, and scaling its cell"}, "ground_state": {"method": "r²SCAN+rVV10", "program": "dft", "energy_above_hull_meV_per_atom": 109, "magnetic_order": "none"}, "notes_on_the_results": {"notes": ["The plasma frequency is 1.79 eV along a, 1.48 along c and 1.18 along b, with a root mean square of 1.50. On their own k-mesh, these sums have 0.19 states per eV and atom at the Fermi level.", "The resistivity times λ is 71.0 × 10⁻¹⁶ Ω m² along a, 87.5 along c and 138 along b, with a harmonic mean of 91.5."]}, "run_times": {"this_property": ["r²SCAN+rVV10 single point with band energies (6 atoms, 240 k-points, bands at 77 k-points): 28 s on 4 vCPUs (AMD EPYC).", "r²SCAN+rVV10 single point with band energies, 4 runs (6 atoms, 240 k-points): from 14 s (bands at 192 k-points) to 21 s (bands at 454 k-points) on 16 vCPUs (AMD EPYC), summing to 72 s.", "BoltzTraP2, band interpolation and Boltzmann transport, 3 runs (6 atoms, 3 bands): from 2 s (192 irreducible k-points) to 4 s (454 irreducible k-points) on 4 vCPUs (AMD EPYC), summing to 9 s.", "Together these used 22 vCPU-minutes."]}}